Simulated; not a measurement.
{"series": "Core-level shifts of Zn in β-Ga₂O₃", "what_changes": "its site, its partner and the charge", "about": "These values are gathered from the members' own records, and the series may have further members that aren't given here. A pair of members is compared in the methods that have both. The methods disagree on it if two put it in opposite orders, each by more than any stated margin, and it's otherwise too close to tell if one is within that margin. Signs are counted likewise. A percentage is null where the mean size is within the margin. Agreement between methods doesn't show that they're right.", "quantities": [{"quantity": "its Zn 2p shift, against the line of Zn_Ga(-1) in the same crystal, in eV", "methods_and_checks": ["Each is a ΔSCF shift in VASP, with a whole core hole, on r²SCAN's structure in a cell of 170 sites, and is positive for a higher binding energy. A small v is a vacancy. This method missed its lab check: r²SCAN's shifts of hosts' atoms were a mean 56% off those measured for the same bonds at surfaces, at interfaces and in films, mostly too large at charged defects and too small at neutral ones, and its shifts of guests were 89% off. That of Si–H in silicon had the wrong sign, and no metal's line was checked."], "members": [{"member": "Al_Ga–Zn_Ga(-1)", "note": "The Zn has 6 O at 1.99 to 2.23 Å. The site of Ga that holds Zn is of kind 2 of 2, which has 6 O at 1.94 to 2.07 Å in the perfect crystal. The site of Ga that holds Al is of kind 2 of 2, which has 6 O at 1.94 to 2.07 Å in the perfect crystal.", "r²SCAN": 0.05, "HSE06": 0.05, "PBEsol": 0.04}, {"member": "C_O–Zn_Ga(+3)", "note": "The Zn has 3 O at 1.89 to 2.33 Å and 2 Ga at 2.44 to 2.58 Å. The empty site of O is of kind 2 of 3, which has 3 Ga at 1.84 to 1.94 Å in the perfect crystal. The site of Ga that holds Zn is of kind 1 of 2, which has 4 O at 1.84 to 1.87 Å in the perfect crystal.", "r²SCAN": 2.68, "HSE06": 2.66, "PBEsol": 2.55}, {"member": "Cl_O–Zn_Ga(0)", "note": "The Zn has 3 O at 1.86 to 1.89 Å and 1 Cl at 2.35 Å. The site of O that holds Cl is of kind 3 of 3, which has 3 Ga at 1.84 to 1.94 Å in the perfect crystal. The site of Ga that holds Zn is of kind 1 of 2, which has 4 O at 1.84 to 1.87 Å in the perfect crystal.", "r²SCAN": 0.99, "HSE06": 0.99, "PBEsol": 0.99}, {"member": "F_O–Zn_Ga(0)", "note": "The Zn has 3 O at 1.87 to 1.90 Å and 1 F at 2.09 Å. The site of O that holds F is of kind 3 of 3, which has 3 Ga at 1.84 to 1.94 Å in the perfect crystal. The site of Ga that holds Zn is of kind 1 of 2, which has 4 O at 1.84 to 1.87 Å in the perfect crystal.", "r²SCAN": 0.98, "HSE06": 1.01, "PBEsol": 0.98}, {"member": "Ge_Ga–Zn_Ga(0)", "note": "The Zn has 4 O at 1.90 to 1.97 Å. The site of Ga that holds Ge is of kind 1 of 2, which has 4 O at 1.84 to 1.87 Å in the perfect crystal. The site of Ga that holds Zn is of kind 1 of 2, which has 4 O at 1.84 to 1.87 Å in the perfect crystal.", "r²SCAN": 0.53, "HSE06": 0.55, "PBEsol": 0.58}, {"member": "Hf_Ga–Zn_Ga(0)", "note": "The Zn has 6 O at 1.99 to 2.29 Å. The site of Ga that holds Hf is of kind 2 of 2, which has 6 O at 1.94 to 2.07 Å in the perfect crystal. The site of Ga that holds Zn is of kind 2 of 2, which has 6 O at 1.94 to 2.07 Å in the perfect crystal.", "r²SCAN": 0.58, "HSE06": 0.58, "PBEsol": 0.56}, {"member": "In_Ga–Zn_Ga(-1)", "note": "The Zn has 6 O at 1.99 to 2.24 Å. The site of Ga that holds In is of kind 2 of 2, which has 6 O at 1.94 to 2.07 Å in the perfect crystal. The site of Ga that holds Zn is of kind 2 of 2, which has 6 O at 1.94 to 2.07 Å in the perfect crystal.", "r²SCAN": 0.03, "HSE06": 0.03, "PBEsol": 0.02}, {"member": "N_O–Zn_Ga(0)", "note": "The Zn has 3 O at 1.90 to 1.97 Å and 1 N at 2.00 Å. The site of O that holds N is of kind 2 of 3, which has 3 Ga at 1.84 to 1.94 Å in the perfect crystal. The site of Ga that holds Zn is of kind 1 of 2, which has 4 O at 1.84 to 1.87 Å in the perfect crystal.", "r²SCAN": 0.52, "HSE06": 0.54, "PBEsol": 0.58}, {"member": "S_O–Zn_Ga(+1)", "note": "The Zn has 5 O at 1.96 to 2.14 Å and 1 S at 2.65 Å. The site of O that holds S is of kind 3 of 3, which has 3 Ga at 1.84 to 1.94 Å in the perfect crystal. The site of Ga that holds Zn is of kind 2 of 2, which has 6 O at 1.94 to 2.07 Å in the perfect crystal.", "r²SCAN": 1.13, "HSE06": 1.13, "PBEsol": 1.11}, {"member": "S_O–Zn_Ga(+3)", "note": "The Zn has 4 O at 1.86 to 2.23 Å and 1 S at 2.31 Å. The empty site of Ga is of kind 2 of 2, which has 6 O at 1.94 to 2.08 Å in the perfect crystal. The empty site of O is of kind 1 of 3, which has 4 Ga at 1.87 to 2.07 Å in the perfect crystal.", "r²SCAN": 2.2, "HSE06": 2.26, "PBEsol": 2.18}, {"member": "S_O–Zn_Ga(-1)", "note": "The Zn has 3 O at 1.89 to 1.93 Å and 1 S at 2.21 Å. The site of O that holds S is of kind 3 of 3, which has 3 Ga at 1.84 to 1.94 Å in the perfect crystal. The site of Ga that holds Zn is of kind 1 of 2, which has 4 O at 1.84 to 1.87 Å in the perfect crystal.", "r²SCAN": 0.25, "HSE06": 0.24, "PBEsol": 0.33}, {"member": "Si_Ga–Zn_Ga(0)", "note": "The Zn has 4 O at 1.90 to 1.99 Å. The site of Ga that holds Si is of kind 1 of 2, which has 4 O at 1.84 to 1.87 Å in the perfect crystal. The site of Ga that holds Zn is of kind 1 of 2, which has 4 O at 1.84 to 1.87 Å in the perfect crystal.", "r²SCAN": 0.59, "HSE06": 0.61, "PBEsol": 0.63}, {"member": "Sn_Ga–Zn_Ga(0)", "note": "The Zn has 6 O at 1.99 to 2.27 Å. The site of Ga that holds Sn is of kind 2 of 2, which has 6 O at 1.94 to 2.07 Å in the perfect crystal. The site of Ga that holds Zn is of kind 2 of 2, which has 6 O at 1.94 to 2.07 Å in the perfect crystal.", "r²SCAN": 0.46, "HSE06": 0.47, "PBEsol": 0.45}, {"member": "Ti_Ga–Zn_Ga(0)", "note": "The Zn has 6 O at 1.98 to 2.26 Å. The site of Ga that holds Ti is of kind 2 of 2, which has 6 O at 1.94 to 2.07 Å in the perfect crystal. The site of Ga that holds Zn is of kind 2 of 2, which has 6 O at 1.94 to 2.07 Å in the perfect crystal.", "r²SCAN": 0.63, "HSE06": 0.64, "PBEsol": 0.61}, {"member": "Zn_Ga–Ga_i(+2)", "note": "The Zn has 4 O at 1.85 to 2.00 Å and 1 Ga at 2.45 Å. The empty site of Ga is of kind 1 of 2, which has 4 O at 1.84 to 1.87 Å in the perfect crystal.", "r²SCAN": 2.34, "HSE06": 2.38, "PBEsol": 2.3}, {"member": "Zn_Ga–H_i(0)", "note": "The Zn has 4 O at 1.87 to 2.05 Å. The site of Ga that holds Zn is of kind 1 of 2, which has 4 O at 1.84 to 1.87 Å in the perfect crystal.", "r²SCAN": 0.8, "HSE06": 0.82, "PBEsol": 0.83}, {"member": "Zn_Ga–Li_i(0)", "note": "The Zn has 6 O at 1.91 to 2.29 Å and 1 Li at 2.25 Å. The site of Ga that holds Zn is of kind 2 of 2, which has 6 O at 1.94 to 2.07 Å in the perfect crystal.", "r²SCAN": 0.82, "HSE06": 0.83, "PBEsol": 0.79}, {"member": "Zn_Ga–Zr_Ga(0)", "note": "The Zn has 6 O at 1.99 to 2.29 Å. The site of Ga that holds Zn is of kind 2 of 2, which has 6 O at 1.94 to 2.07 Å in the perfect crystal. The site of Ga that holds Zr is of kind 2 of 2, which has 6 O at 1.94 to 2.07 Å in the perfect crystal.", "r²SCAN": 0.58, "HSE06": 0.59, "PBEsol": 0.57}, {"member": "Zn_Ga–v_O(+1)", "note": "The Zn has 3 O at 1.84 to 1.86 Å. The empty site of O is of kind 3 of 3, which has 3 Ga at 1.84 to 1.94 Å in the perfect crystal. The site of Ga that holds Zn is of kind 1 of 2, which has 4 O at 1.84 to 1.87 Å in the perfect crystal.", "r²SCAN": 1.69, "HSE06": 1.73, "PBEsol": 1.66}, {"member": "Zn_Ga–v_O(-1)", "note": "The Zn has 5 O at 1.98 to 2.15 Å. The empty site of O is of kind 2 of 3, which has 3 Ga at 1.84 to 1.94 Å in the perfect crystal. The site of Ga that holds Zn is of kind 2 of 2, which has 6 O at 1.94 to 2.07 Å in the perfect crystal.", "r²SCAN": 0.5, "HSE06": 0.51, "PBEsol": 0.47}], "agreement": {"margin": 0.1, "all methods": {"on_each_member's_sign": {"agree": 18, "disagree": 0, "too_close_to_tell": 2}, "on_each_pair's_order": {"agree": 164, "disagree": 0, "too_close_to_tell": 26}}, "HSE06 against r²SCAN": {"on_each_member's_sign": {"agree": 18, "disagree": 0, "too_close_to_tell": 2}, "on_each_pair's_order": {"agree": 164, "disagree": 0, "too_close_to_tell": 26}, "mean_difference": 0.0135, "mean_absolute_difference_as_percent_of_the_mean_size": 1.8, "mean_absolute_difference_in_changes_between_members_as_percent_of_their_mean_size": 2.6}, "PBEsol against r²SCAN": {"on_each_member's_sign": {"agree": 18, "disagree": 0, "too_close_to_tell": 2}, "on_each_pair's_order": {"agree": 164, "disagree": 0, "too_close_to_tell": 26}, "mean_difference": -0.006, "mean_absolute_difference_as_percent_of_the_mean_size": 3.5, "mean_absolute_difference_in_changes_between_members_as_percent_of_their_mean_size": 5.9}}}]}